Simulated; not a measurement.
{"film": "amorphous In₂O₃", "defect": "an added H₂ molecule", "series": "H₂ molecules in amorphous In₂O₃, from site to site", "method": "Plane-wave PAW DFT in our DFT code, at the one k-point (¼, ¼, ¼) and at the film's own fixed lattice. r²SCAN found the structures, with the middle of a smooth cutoff at 330 eV in the searches and then at 540 eV. HSE06, DD-PBE0 and HISS are single points at those structures, at 510 eV. DD-PBE0 has 1/ε∞ = 0.243 of exact exchange, by the film's calculated ε∞, and HISS is a double range-separated hybrid. An even number of electrons was relaxed without spin, and then tested for a lower magnetic state in r²SCAN, but in the hybrids only at saddles with a narrow gap. \"HSE06, relaxed\" is no single point, but has each structure converged again in HSE06. At each charge DFT relaxed starting structures about the site, and for a full shell that stayed there a learned potential proposed more. The lowest form at the site was taken, which needn't be the lowest in the cell. Where hops were searched, it then settled, step by step, into any lower minimum that it reaches with its electrons kept, either over less than 0.2 eV or, if that minimum is no hop away, by a way no higher than its lowest hop. Values are for the settled form unless they say otherwise. Only intact H₂ was searched, and a split pair may lie lower. Its turning is treated as a harmonic vibration, which is crude in a wide void. A hop moves an O or H by over 1.5 Å to another site, or changes what an H is bonded to. It keeps any trapped electrons at every minimum and saddle on its way, and in r²SCAN has a barrier back of at least 0.15 eV. Its barrier is r²SCAN's highest saddle over the start, with no zero-point energy or correction for images. Where it has several, those within 0.1 eV of that one were tested too, and some lower ones, as where its prefactor is large. Its rate adds the waiting time over any of them that lengthens the wait by a quarter or more in some method. An untested one may still be the slowest. A rate is along that one way, and counts no time in any minimum but the start. A hop's end may fall further. A single hop may be undone, so these aren't the activation energies of diffusion. Climbing-image nudged elastic bands (NEBs) ran towards the likeliest neighbouring minima. A saddle was sought at each hump, and any that converged was relaxed down both sides, until saddles, or NEBs with no hump, joined the two ends, or a few rounds had run. The lowest hops found are given, with each sort of end in turn. Rates are from harmonic transition-state theory with quantum modes and no thermal expansion, times Skodje and Truhlar's tunnelling factor for a parabolic barrier. A prefactor is one saddle's rate divided by exp(−barrier/kT), so it includes the zero-point energy, which the barrier leaves out. Every method's rate has r²SCAN's prefactor, in which any other mode within 15 cm⁻¹ of zero counts as 15. The modes are the whole cell's, at the lower cutoff. Structures and charges are r²SCAN's. In, Ga and Zn count as bonded to O within 2.65, 2.35 and 2.5 Å, and to H within 2.45, 2.2 and 2.25. A bond to O is broken or made if it passes that by 0.15 Å on both sides. Coordinates are in Å from the O, the vacant site, the H or the middle of two H.", "film's_making": "The film is modelled by 7 cubic, periodic and stoichiometric cells of 180 atoms, with no surface and no hydrogen of their own. A learned potential cooled each from a melt, at 30 K/ps from 1,900 to 700 K, at no pressure. Most compositions were cooled more slowly, but those like this one then tend to crystallise. 5 more of this film's cells were dropped for beginning to crystallise. r²SCAN relaxed the cells to zero pressure, though a cube keeps a shear stress of about 1 GPa, and aged them: it put a vacancy (neutral, and +2) or a proton at each O, or a hydride beside each metal atom, relaxed, undid that and relaxed again, and kept any form that was over 0.04 eV lower with no O–O or metal–metal bond. A wider search can still find lower ones. A sputtered or ALD film isn't made so, and its structure may differ.", "known_errors": "At 34 sites r²SCAN's search was repeated with twice the effort and another seed. Of their 50 lowest barriers, 37 stayed within 0.05 eV. The rest moved by a median of 24%, and three several-fold, mostly as the defect began in another form. At the full cutoff and with opposite finite differences, 12 hops' r²SCAN prefactors moved by 0.08 of a decade (root mean square; 20%), but the harmonic approximation itself wasn't tested. Converged again in cells eight times as large, in r²SCAN at the lower cutoff, 61 barriers moved by 0.10 eV (root mean square; 12% of their mean), and most where the defect rearranges the film widely. Nine more had saddles whose filled level lay over r²SCAN's conduction edge or within 0.3 eV of it, and at least four of those ionised. Even with their electrons kept at the defect, the nine fell by 25% on average (17% in HSE06 at those structures), and two by over 75%. At the same structures, 31 r²SCAN barriers differed in VASP by 0.05 eV (root mean square; 6%). Against the RPA at the same structures, 36 barriers of defects with H were on average 12% lower in r²SCAN, and 7 to 8% in HSE06 and DD-PBE0, while HISS's scattered by 12%. For 24 of bare vacancies, the root mean square difference was 5% in HSE06 and DD-PBE0, 10% in r²SCAN and 14% in HISS.", "lab_check": "We found no measured barrier or rate that is known to be this defect's, so these values are unchecked. Models of films' anneals and transistors' drift that were built on like calculations have missed their tests against measurements.", "cell": {"atoms": "In72 O108", "side_Å": 13.44, "film's_density_g/cm³": 6.77}, "site": "cell 4, site 80, an O that was chosen beside its cell's widest void", "charges": [{"charge": "0", "start": {"hydrogen_is": "one H on metal and a hydroxyl", "hydrogen": [{"nearest_O_Å": 0.969, "next_O_Å": 3.08, "between_those_O_Å": 3.53, "nearest_O's_metals": "In at 2.21 Å (6 O), In at 2.24 Å (6 O), In at 2.25 Å (6 O)", "other_H_Å": 1.641, "Bader_charge_e": 0.59}, {"nearest_O_Å": 2.331, "its_metals": "In at 1.74 Å (4 O)", "other_H_Å": 1.641, "Bader_charge_e": -0.38}]}, "search": "99 relaxations at neighbouring places, 38 NEBs and 50 saddles", "ionising": "It can give electrons to the conduction band, as it becomes two hydroxyls. In r²SCAN the lowest such way found has its top 0.65 eV over the start. That is only an upper bound, and has no rate, since the band lies well over its true edge at this k-point.", "hops": [{"hop": "from one H on metal and a hydroxyl to H₂", "saddles_on_the_way": 2, "H_moves_Å": [1.31, 1.32], "film's_change": {"furthest_move": "O by 1.14 Å", "move_over_0.5_Å": "3 O and 2 In", "bonds_broken": "2 In–O", "bonds_made": "4 In–O"}, "saddle": {"its_unstable_mode_moves_most": "H", "hydrogen": [{"nearest_O_Å": 1.457, "other_H_Å": 0.835, "Bader_charge_e": 0.29}, {"nearest_O_Å": 2.259, "its_metals": "In at 2.01 Å (5 O)", "other_H_Å": 0.835, "Bader_charge_e": -0.31}], "atoms_within_3.5_Å_of_the_moving_H_xyz": "H 0.00 0.00 0.00; H -0.33 -0.02 -0.77; O 0.88 -0.31 1.12; In 1.97 -1.59 -0.24; In -1.01 1.64 -1.67; O -2.77 0.81 -0.53; In 2.45 1.11 1.35; O 1.70 -0.87 -2.37; O -1.05 3.04 -0.03; In -3.01 -1.23 -0.31; O 2.06 2.51 -0.40; O 3.29 0.05 -0.32; O -1.70 0.01 -2.92; O -2.42 -1.63 1.75; In 0.97 -1.33 3.01", "imaginary_wavenumber_cm⁻¹": 349}, "end": {"hydrogen_is": "H₂", "hydrogen": [{"nearest_O_Å": 1.995, "other_H_Å": 0.757, "Bader_charge_e": 0.02}, {"nearest_O_Å": 2.271, "its_metals": "In at 2.43 Å (5 O)", "other_H_Å": 0.757, "Bader_charge_e": -0.04}]}, "end_over_the_start_eV": {"r²SCAN": 0.28, "HSE06": 0.68, "DD-PBE0": 0.67, "HISS": 1.07, "HSE06, relaxed": 0.68}, "barrier_eV": {"r²SCAN": 0.44, "HSE06": 0.85, "DD-PBE0": 0.84, "HISS": 1.28, "HSE06, relaxed": 0.85}, "barrier's_range_across_methods": {"eV": 0.84, "percent_of_their_mean": 98}, "repeats": [{"method": "r²SCAN in VASP 6.6.1, with its usual PAW potentials (In_d, Ga_d, Zn, O and H), at 600 eV and at the same k-point and structures. Where a filled level lies within 0.5 eV of the conduction edge, the lower of a singlet and a triplet is taken. A charged cell's PBEsol start warns of BRMIX, as it begins from neutral atoms.", "barrier_eV": 0.3}], "zero-point_change_eV": -0.19, "rates": {"100 °C": {"prefactor_THz": 31000.0, "log10_of_the_rate_per_second": {"r²SCAN": 10.6, "HSE06": 5.0, "DD-PBE0": 5.2, "HISS": -0.7, "HSE06, relaxed": 5.0}, "range_in_decades": 11.3, "H's_rate_over_D's": 2.1}, "250 °C": {"prefactor_THz": 11000.0, "log10_of_the_rate_per_second": {"r²SCAN": 11.8, "HSE06": 7.8, "DD-PBE0": 8.0, "HISS": 3.7, "HSE06, relaxed": 7.8}, "range_in_decades": 8.1, "H's_rate_over_D's": 1.8}, "400 °C": {"prefactor_THz": 6400.0, "log10_of_the_rate_per_second": {"r²SCAN": 12.5, "HSE06": 9.4, "DD-PBE0": 9.5, "HISS": 6.3, "HSE06, relaxed": 9.4}, "range_in_decades": 6.3, "H's_rate_over_D's": 1.7}}, "notes": ["Its prefactor is unusually large, as the modes are much softer at the saddle. The harmonic rate may be too high, or another of its saddles may limit it."]}, {"hop": "the proton moves to another O", "saddles_on_the_way": 2, "places_move,_whichever_atoms_take_them,_by_Å": {"the hydroxyl's O": 3.14, "the proton": 1.82, "the hydride": 0.74}, "film's_change": {"furthest_move": "O by 1.24 Å", "move_over_0.5_Å": "4 O and 2 In", "bonds_broken": "4 In–O", "bonds_made": "5 In–O"}, "saddle": {"its_unstable_mode_moves_most": "H", "hydrogen": [{"nearest_O_Å": 1.124, "next_O_Å": 1.37, "between_those_O_Å": 2.49, "nearest_O's_metals": "In at 2.15 Å (6 O), In at 2.18 Å (6 O), In at 2.34 Å (6 O)", "other_H_Å": 2.544, "Bader_charge_e": 0.63}, {"nearest_O_Å": 2.294, "its_metals": "In at 1.74 Å (5 O)", "other_H_Å": 2.544, "Bader_charge_e": -0.38}], "atoms_within_3.5_Å_of_the_moving_H_xyz": "H 0.00 0.00 0.00; O 1.03 0.43 0.10; O -1.16 -0.74 -0.04; In 1.39 -0.44 2.04; H 0.70 1.62 -1.83; In 2.26 -0.66 -1.33; O -0.32 0.78 2.74; O 0.37 -2.24 1.83; In -2.43 -0.29 -1.63; In -1.59 -2.59 0.83; O 1.34 -2.52 -1.63; O 2.87 -1.56 0.64; O -2.42 1.80 -1.58; In 2.72 2.04 0.26", "imaginary_wavenumber_cm⁻¹": 490}, "end": {"hydrogen_is": "one H on metal and a hydroxyl", "hydrogen": [{"nearest_O_Å": 0.974, "next_O_Å": 2.24, "between_those_O_Å": 3.2, "nearest_O's_metals": "In at 2.18 Å (6 O), In at 2.23 Å (5 O)", "other_H_Å": 3.282, "Bader_charge_e": 0.59}, {"nearest_O_Å": 2.292, "its_metals": "In at 1.75 Å (5 O)", "other_H_Å": 3.282, "Bader_charge_e": -0.38}]}, "end_over_the_start_eV": {"r²SCAN": -0.08, "HSE06": 0.23, "DD-PBE0": 0.22, "HISS": 0.62, "HSE06, relaxed": 0.22}, "barrier_eV": {"r²SCAN": 0.46, "HSE06": 0.8, "DD-PBE0": 0.78, "HISS": 1.24, "HSE06, relaxed": 0.82}, "barrier's_range_across_methods": {"eV": 0.79, "percent_of_their_mean": 96}, "zero-point_change_eV": -0.23, "rates": {"100 °C": {"prefactor_THz": 47000.0, "log10_of_the_rate_per_second": {"r²SCAN": 10.5, "HSE06": 5.9, "DD-PBE0": 6.1, "HISS": -0.1, "HSE06, relaxed": 5.6}, "range_in_decades": 10.6, "H's_rate_over_D's": 3.1}, "250 °C": {"prefactor_THz": 11000.0, "log10_of_the_rate_per_second": {"r²SCAN": 11.6, "HSE06": 8.4, "DD-PBE0": 8.5, "HISS": 4.1, "HSE06, relaxed": 8.1}, "range_in_decades": 7.6, "H's_rate_over_D's": 2.4}, "400 °C": {"prefactor_THz": 5100.0, "log10_of_the_rate_per_second": {"r²SCAN": 12.3, "HSE06": 9.7, "DD-PBE0": 9.9, "HISS": 6.4, "HSE06, relaxed": 9.6}, "range_in_decades": 5.9, "H's_rate_over_D's": 2.0}}, "notes": ["Its prefactor is unusually large, as the modes are much softer at the saddle. The harmonic rate may be too high, or another of its saddles may limit it."]}, {"hop": "the proton moves to another O", "saddles_on_the_way": 2, "places_move,_whichever_atoms_take_them,_by_Å": {"the hydroxyl's O": 3.14, "the proton": 1.21, "the hydride": 1.08}, "film's_change": {"furthest_move": "O by 1.23 Å", "move_over_0.5_Å": "6 O and 2 In", "bonds_broken": "3 In–O", "bonds_made": "6 In–O"}, "saddle": {"its_unstable_mode_moves_most": "H", "hydrogen": [{"nearest_O_Å": 1.23, "next_O_Å": 1.28, "between_those_O_Å": 2.51, "nearest_O's_metals": "In at 2.11 Å (5 O), In at 2.20 Å (5 O), In at 2.32 Å (5 O)", "other_H_Å": 2.228, "Bader_charge_e": 0.62}, {"nearest_O_Å": 2.348, "its_metals": "In at 1.76 Å (5 O), In at 2.12 Å (6 O)", "other_H_Å": 2.228, "Bader_charge_e": -0.4}], "atoms_within_3.5_Å_of_the_moving_H_xyz": "H 0.00 0.00 0.00; O -1.09 0.34 -0.46; O 1.16 -0.37 0.40; H 1.22 0.83 -1.67; In -0.27 1.52 -2.28; In -2.27 -1.37 -0.81; In -1.99 2.06 0.60; O -1.88 -1.85 1.28; In 2.38 -1.61 -0.95; In 1.46 -1.38 2.32; In 2.89 1.07 0.64; O -0.47 3.07 -0.58; O -0.07 -0.19 3.18", "imaginary_wavenumber_cm⁻¹": 1138}, "end": {"hydrogen_is": "one H on metal and a hydroxyl", "hydrogen": [{"nearest_O_Å": 0.988, "next_O_Å": 2.03, "between_those_O_Å": 3.01, "nearest_O's_metals": "In at 2.15 Å (5 O), In at 2.22 Å (5 O), In at 2.43 Å (5 O)", "other_H_Å": 2.282, "Bader_charge_e": 0.62}, {"nearest_O_Å": 2.383, "its_metals": "In at 1.75 Å (5 O), In at 2.27 Å (6 O)", "other_H_Å": 2.282, "Bader_charge_e": -0.38}]}, "end_over_the_start_eV": {"r²SCAN": 0.32, "HSE06": 0.67, "DD-PBE0": 0.66, "HISS": 1.19, "HSE06, relaxed": 0.67}, "barrier_eV": {"r²SCAN": 0.57, "HSE06": 0.95, "DD-PBE0": 0.93, "HISS": 1.53, "HSE06, relaxed": 0.94}, "barrier's_range_across_methods": {"eV": 0.97, "percent_of_their_mean": 98}, "zero-point_change_eV": -0.25, "rates": {"100 °C": {"prefactor_THz": 230000.0, "log10_of_the_rate_per_second": {"r²SCAN": 9.7, "HSE06": 4.6, "DD-PBE0": 4.8, "HISS": -3.3, "HSE06, relaxed": 4.6}, "range_in_decades": 13.1, "H's_rate_over_D's": 3.2}, "250 °C": {"prefactor_THz": 52000.0, "log10_of_the_rate_per_second": {"r²SCAN": 11.3, "HSE06": 7.6, "DD-PBE0": 7.8, "HISS": 2.0, "HSE06, relaxed": 7.6}, "range_in_decades": 9.3, "H's_rate_over_D's": 2.5}, "400 °C": {"prefactor_THz": 24000.0, "log10_of_the_rate_per_second": {"r²SCAN": 12.2, "HSE06": 9.3, "DD-PBE0": 9.4, "HISS": 4.9, "HSE06, relaxed": 9.3}, "range_in_decades": 7.2, "H's_rate_over_D's": 2.2}}, "notes": ["Its prefactor is unusually large, as the modes are much softer at the saddle. The harmonic rate may be too high, or another of its saddles may limit it."]}]}], "note_on_the_runs": "A run of rough relaxations has up to four, with the time of all and the steps of the longest.", "run_times": ["rough r²SCAN relaxations of a search, in our DFT code, 27 runs (182 atoms): 109 to 886 s each on 8 vCPUs (AMD EPYC, Intel Xeon).", "rough r²SCAN bands, with their saddles and descents, in our DFT code, 38 runs (182 atoms): 231 to 3,834 s each on 8 vCPUs (AMD EPYC, Intel Xeon).", "r²SCAN saddle search and single point, in our DFT code, 4 runs (182 atoms): 235 to 428 s each on 8 vCPUs (AMD EPYC).", "single points in HSE06, DD-PBE0, HISS, with the search for lower states, in our DFT code, 6 runs (182 atoms): 38 to 49 s each on one H200.", "HSE06 saddle search and single point, in our DFT code, 3 runs (182 atoms): 31 to 36 s each on one H200.", "r²SCAN relaxation and single point, in our DFT code, 3 runs (182 atoms): 277 to 333 s each on 8 vCPUs (AMD EPYC).", "HSE06 relaxation and single point, in our DFT code, 3 runs (182 atoms): 21 to 25 s each on one H200.", "the whole cell's rough r²SCAN force constants, by finite differences, in our DFT code, 4 runs (182 atoms): 224 to 280 s each on one H200.", "the whole cell's rough r²SCAN force constants, by finite differences, in our DFT code (182 atoms): 261 s on one H100.", "single points in r²SCAN, HSE06, DD-PBE0, HISS, with the search for lower states, in our DFT code, 4 runs (182 atoms): 41 to 62 s each on one H100."]}